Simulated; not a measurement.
{"formula": "Pd4CuAl", "space_group": "Cmmm", "property": "orbital make-up of the electronic states", "method": {"name": "r²SCAN, with Löwdin's projections of the states", "program": "our DFT code", "known_error": "In our tests on 61 crystals, our DFT code and VASP agreed within 0.05 eV on a centre and 1 point on a share nine times in ten, but another choice of orbitals often changes a share by 10 to 60% of itself, and typically moves a centre by 0.1 eV, or by 0.3 for an early metal's d and 0.7 for a metal's p."}, "notes": ["Our DFT code projects the states on free atoms' orbitals, made orthogonal by Löwdin's method, and our own script averages over energy, so counts and shares are approximate.", "A shell's centre is the mean energy of the middle 80% of its filled states, over all its element's atoms, and its marks are the means around their 10% and 90% points. Its count includes its share of the bonds, so a formally empty shell has one too.", "Energies are from the Fermi level, and states are counted down to −12 eV, or −17 for Al 3p. A shell may have gaps between its marks, so its centre is a mean and needn't be a level. Weight in a distant band can pull a mark far out, and the centre too.", "Densities of states are of both spins, and are converged to about 5%, except beside narrow peaks and in dips. Those at the Fermi level are averaged over about 0.1 eV, so beside a steep edge they take in its tail.", "The rest of the states lies in shells that aren't named, such as most elements' outer s, or in no orbital, as between the atoms. Most metals' empty p shells aren't projected on, so their neighbours' counts and shares take in part of that weight."], "caution": "The crystal's structure or ground state is in some doubt; see the notes after the results.", "structure": {"cell": {"a": 4.051, "b": 10.289, "c": 4.034}, "sites": [["Pd", "4i", 0, 0.3459, 0], ["Pd", "4j", 0, 0.154, 0.5], ["Cu", "2a", 0, 0, 0], ["Al", "2c", 0.5, 0, 0.5]], "relaxed_in": "r²SCAN", "starting_structure": "a guess, made by putting other elements into another crystal's structure, and relaxing or resizing it with learned potentials"}, "values": {"filled_shells": {"Pd 4d": {"electrons_per_atom": 9.4, "centre_eV": -2.84, "lower_mark_eV": -4.8, "upper_mark_eV": -0.9}, "Cu 3d": {"electrons_per_atom": 9.7, "centre_eV": -2.43, "lower_mark_eV": -4.2, "upper_mark_eV": -1.1}, "Al 3p": {"electrons_per_atom": 2.0, "centre_eV": -4.18, "lower_mark_eV": -6.1, "upper_mark_eV": -1.2}}, "states_at_the_fermi_level_per_eV_per_atom": 0.32, "mean_states_per_eV_per_atom_in_ranges_from_the_fermi_level": {"−1.5 to 0 eV": 1.21, "−0.3 to 0 eV": 0.3, "0 to 0.3 eV": 0.31, "0 to 1.5 eV": 0.29}, "shares_at_the_fermi_level_percent": {"Pd 4d": 53, "Al 3p": 12, "Cu 3d": 8, "the rest": 27}, "states_at_the_fermi_level_per_eV_per_atom_of_its_element": {"Pd 4d": 0.25, "Cu 3d": 0.15, "Al 3p": 0.24}}, "ground_state": {"method": "r²SCAN", "program": "our DFT code", "energy_above_hull_meV_per_atom": 0, "magnetic_order": "none"}, "notes_on_the_results": {"notes": ["Within 1.5 eV of the Fermi level the density of states, per eV and atom and averaged over about 0.1 eV, is highest (2.00) at the lower end of that range. Within 1.5 eV of the Fermi level it is lowest (0.26) at +1.00 eV.", "The remaining notes are on the crystal's structure and ground state.", "Learned potentials relaxed some other structures of this formula and put them higher, and DFT didn't calculate them, so one may still be lower."]}, "run_times": {"this_property": ["Our DFT code, r²SCAN single point with density of states (6 atoms, 900 k-points, 4,624-point k-mesh for the density of states): 26 s on 16 vCPUs (AMD EPYC)."]}}